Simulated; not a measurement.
{"formula": "CsLi2(SH)3", "space_group": "P2_1/m", "property": "band gap", "method": {"name": "HSE06, without phonons or spin–orbit coupling, but for the values that name the coupling", "program": "dft", "known_error": "In our tests on crystals other than halides to which it gave 4 to 6 eV, HSE06 missed 14 measured band gaps by 0.4 eV on average, nearly always too narrow, and 28 edges of absorption by as much, either way."}, "notes": ["HSE06's band edges were sought on its k-mesh, at points where the ground state's bands lie at or near their edges, and where its own levels pointed to a narrower gap. So a place that symmetry doesn't fix is usually taken from those bands, and is only rough.", "Coordinates of k are in the reciprocal axes of the conventional cell."], "values": {"band_gap_eV": 4.82, "gap_type": "indirect, but nearly direct", "valence_top_at": "Γ", "conduction_bottom_at": "near k = (0.22, 0, −0.14)", "least_direct_gap_eV": 4.84, "least_direct_gap_at": "near k = (0.22, 0, −0.14)", "band_gap_with_spin_orbit_eV": 4.79}, "structure": {"cell": {"a": 7.433, "b": 6.193, "c": 7.841, "beta": 102.04}, "sites": [["Cs", "2e", 0.1601, 0.25, 0.2907], ["Li", "4f", 0.3563, -0.0006, 0.8187], ["H", "2e", 0.5897, 0.25, 0.5364], ["H", "2e", 0.7808, 0.25, 0.8855], ["H", "2e", 1.0001, 0.25, 0.6659], ["S", "2e", 0.1074, 0.25, 0.8277], ["S", "2e", 0.6124, 0.25, 0.9256], ["S", "2e", 0.7031, 0.25, 0.4237]], "relaxed_in": "r²SCAN", "starting_structure": "a guess, made by putting other elements into another crystal's structure, and relaxing or resizing it with learned potentials"}, "ground_state": {"method": "r²SCAN", "program": "dft", "energy_above_hull_meV_per_atom": 0, "band_gap_eV": 4.18, "magnetic_order": "none"}, "notes_on_the_results": {"notes": ["At their nearest, the two edges' k-points lie 0.20 Å⁻¹ apart.", "The gap with spin–orbit coupling is HSE06's, less the 0.03 eV that the coupling takes from the gap in r²SCAN on this structure."]}, "run_times": {"this_property": ["HSE06 single point with band energies (18 atoms, 18 k-points, bands at 8 k-points): 17 s on 16 vCPUs (AMD EPYC).", "r²SCAN+SOC single point with band energies (18 atoms, 24 k-points, with a search for the band edges over many further k-points): 10 s on 16 vCPUs (AMD EPYC).", "Together these used 7.2 vCPU-minutes.", "Of these, the runs added for a study of the band edges with spin–orbit coupling (methods run: r²SCAN+SOC) used 2.7 vCPU-minutes.", "A calculation may also rest on runs that weren't added for it."]}}